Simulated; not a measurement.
{"film": "amorphous In–Zn oxide (In:Zn = 2:1)", "defect": "one added O", "series": "Added O atoms in amorphous In–Zn oxide (In:Zn = 2:1), from site to site", "method": "Plane-wave PAW DFT in our DFT code, at the one k-point (¼, ¼, ¼) and at the film's own fixed lattice. r²SCAN found the structures, with the middle of a smooth cutoff at 330 eV in the searches and then at 540 eV. HSE06, DD-PBE0 and HISS are single points at those structures, at 510 eV. DD-PBE0 has 1/ε∞ = 0.246 of exact exchange, by the film's calculated ε∞, and HISS is a double range-separated hybrid. An even number of electrons was relaxed without spin, and then tested for a lower magnetic state in r²SCAN, but in the hybrids only at a peroxide's saddles with a narrow gap. \"HSE06, relaxed\" is no single point, but has each structure converged again in HSE06. At each charge DFT relaxed starting structures about the site. Where a first round of those gave a form of the wanted sort, with an even number of electrons, a learned potential proposed more. The lowest form of that sort was taken, which needn't be the lowest in the cell. Where hops were searched, it then settled, step by step, into any lower minimum that it reaches with its charge kept, either over less than 0.2 eV or, if that minimum is no hop away, by a way no higher than its lowest hop. The film wasn't annealed about it. At −2 the added O is an oxide ion like the rest, and is taken to be the one that is left over when all O are matched to the perfect film's sites by the least movement. At 0 two O are bonded, as a peroxide. The first starts lay within about 3.5 Å of the chosen O, and were followed wherever they relaxed to. The charge −1, which has one hole within 4.2 Å of the added O, was searched from their forms. A single hole counts as trapped if two atoms have at least 0.45 of its spin in r²SCAN, by Hirshfeld's moments. r²SCAN tends to spread a hole, and to distort the film too little about it. It may find none where a hybrid would, and the hybrids' single points may bind one too weakly. That, or a missed form, would make the correlation energy U too low. So a hole was also relaxed in HSE06 directly, with the metals pushed back from one O near the defect, and the spin set there. It began from r²SCAN's lowest minimum, or from the form with no hole, and r²SCAN's starts may include its result. In \"HSE06, relaxed\", levels and comparisons between sites take the lower of the two forms, unless that hole went over 4.2 Å away. Where it's over 0.1 eV the lower, those comparisons leave out the other methods' values that involve this charge, as a film's means always do. They leave out those values in every method where HSE06's hole didn't stay at the defect, and r²SCAN's lies over 0.2 eV above one that spread or went elsewhere. A hop moves the defect by over 1.5 Å, or changes which anions are bonded to each other. It keeps its charge all the way, and in r²SCAN has a barrier back of at least 0.15 eV. Ways on which the charge leaves for a band weren't aimed at, and don't count. An oxide ion often moves by pushing on the next, so any O within 3 Å of it may make that move. But where the spare's own place moves no more than 1.5 Å, it's called a rearrangement, and isn't ranked among the ion's hops. A peroxide's paths were searched without spin, so a lower one on which its two holes part would be missed. A hop's barrier is r²SCAN's highest saddle over the start, with no zero-point energy or correction for images. Where it has several, those within 0.1 eV of that one were tested too, and some lower ones, as where its prefactor is large. So was every saddle at which a peroxide's bond is over 1.6 Å long, or shared with a third O, as the hybrids raise those. Its rate adds the waiting time over any of them that lengthens the wait by a quarter or more in some method. An untested one may still be the slowest. A rate is along that one way, and counts no time in any minimum but the start. A hop's end may fall further. A single hop may be undone, so these aren't the activation energies of diffusion. Climbing-image nudged elastic bands (NEBs) ran towards the likeliest neighbouring minima. A saddle was sought at each hump, and any that converged was relaxed down both sides, until saddles, or NEBs with no hump, joined the two ends, or a few rounds had run. The lowest hops found are given, with each sort of end in turn. Rates are from harmonic transition-state theory with quantum modes and no thermal expansion, times Skodje and Truhlar's tunnelling factor for a parabolic barrier. A prefactor is one saddle's rate divided by exp(−barrier/kT), so it includes the zero-point energy, which the barrier leaves out. Every method's rate has r²SCAN's prefactor, in which any other mode within 15 cm⁻¹ of zero counts as 15. The modes are the whole cell's, at the lower cutoff. Structures and charges are r²SCAN's. A way that was still unjoined after a few rounds of NEBs was dropped, unless those put it under every joined hop, in which case more were run. In, Ga and Zn count as bonded to O, F or N within 2.65, 2.35 and 2.5 Å, and to Cl within 0.35 more. Two anions are bonded within 2.1 Å, or 2.3 with Cl. A metal's count of O leaves out an added O₂. Its bond to O is broken or made if it passes that length by 0.15 Å on both sides.", "film's_making": "The film is modelled by 8 cubic, periodic and stoichiometric cells of 168 atoms, with no surface and no hydrogen of their own. A learned potential cooled each from a melt, at 30 K/ps from 1,900 to 700 K, at no pressure. Most compositions were cooled more slowly, but those like this one then tend to crystallise. r²SCAN relaxed the cells to zero pressure, though a cube keeps a shear stress of about 1 GPa, and aged them: it put a vacancy (neutral, and +2) or a proton at each O, or a hydride beside each metal atom, relaxed, undid that and relaxed again, and kept any form that was over 0.04 eV lower with no O–O or metal–metal bond. A wider search can still find lower ones. A sputtered or ALD film isn't made so, and its structure may differ.", "known_errors": "At 14 sites of seven such defects in two compositions, r²SCAN's search was repeated with about twice the starts and paths. Two, of F and Cl in an O's place, found lower starts and hadn't ended. Of the others' 14 lowest barriers, eight stayed within 0.05 eV, and six fell, by 3 to 23%, so a lower hop is often missed. Converged again in cells four times as large, in r²SCAN at the lower cutoff, 13 barriers moved by 0.06 eV (root mean square; 4% of their mean), and one of them by about 20%. Another, which moves 26 atoms, didn't converge there. At the same structures, 94 r²SCAN barriers, none of them O₂'s, differed in VASP by 0.05 eV (root mean square; 4% of their mean), and the oxide ion's by 9%. Against the RPA at the same structures, 131 barriers of F, Cl, N₂ and the oxide ion differed by 8% in r²SCAN, 4% in HSE06, 5% in DD-PBE0 and 14% in HISS (root mean squares, over their mean of 1.3 eV). But 31 of a peroxide were on average 5% under the RPA's in r²SCAN, and 28% over it in HSE06, 33% in DD-PBE0 and 55% in HISS. These defects' prefactors weren't tested, and nor was the harmonic approximation.", "lab_check": "We know of no measured barrier or rate that is surely this defect's, so these values are unchecked.", "cell": {"atoms": "In48 Zn24 O96", "side_Å": 13.01, "film's_density_g/cm³": 6.48}, "site": "cell 7, site 147, an O that was chosen at random, apart from its cell's others, though its defect then led to a lower form of the cell", "charges": [{"charge": "−2", "start": {"it_is": "an oxide ion", "its_anions": [{"atom": "O", "its_metals_(and_how_many_O_each_has)": "Zn at 1.87 Å (4 O), Zn at 2.08 Å (4 O), In at 2.25 Å (6 O), In at 2.26 Å (6 O)", "Bader_charge_e": -1.3}]}, "other_charges'_lowest_forms,_with_electrons_at_the_conduction_edge": {"0": {"away_Å": 3.6}, "−1": {"away_Å": 3.5, "over_this_start,_with_that_move_but_no_barrier_eV": {"r²SCAN": 0.66, "HSE06": 0.86, "DD-PBE0": 1.15, "HISS": 1.19, "HSE06, relaxed": 0.93}}}, "search": "43 relaxations at neighbouring places, 26 NEBs and 26 saddles, some of which may be the same", "hops": [{"hop": "the spare oxide ion moves on", "the_spare's_place_moves,_whichever_O_takes_it,_by_Å": 3.42, "saddles_on_the_way": 4, "film's_change": {"furthest_move": "O by 1.95 Å", "move_over_0.5_Å": "10 O, 5 Zn and 1 In", "bonds_broken": "10 In–O and 4 Zn–O", "bonds_made": "5 In–O and 7 Zn–O"}, "saddle": {"its_unstable_mode_moves_most": "O", "moving_O's_metals": "Zn at 2.03 Å (5 O), In at 2.16 Å (6 O), In at 2.26 Å (5 O), In at 2.51 Å (6 O), In at 2.56 Å (6 O)", "imaginary_wavenumber_cm⁻¹": 90}, "end": {"it_is": "an oxide ion", "its_anions": [{"atom": "O", "Bader_charge_e": -1.3}]}, "end_over_the_start_eV": {"r²SCAN": 0.42, "HSE06": 0.42, "DD-PBE0": 0.42, "HISS": 0.57, "HSE06, relaxed": 0.4}, "barrier_eV": {"r²SCAN": 0.67, "HSE06": 0.72, "DD-PBE0": 0.72, "HISS": 0.93, "HSE06, relaxed": 0.71}, "barrier's_range_across_methods": {"eV": 0.26, "percent_of_their_mean": 35}, "zero-point_change_eV": -0.09, "other_saddles_that_slow_it": [{"over_r²SCAN's_highest_eV": {"r²SCAN": -0.15, "HSE06": -0.31, "DD-PBE0": -0.3, "HISS": -0.57}, "imaginary_wavenumber_cm⁻¹": 80, "zero-point_change_eV": 0.02, "prefactor_THz": {"100 °C": 4.1, "250 °C": 4.8, "400 °C": 5.1}}], "rates": {"100 °C": {"prefactor_THz": 950.0, "log10_of_the_rate_per_second": {"r²SCAN": 5.5, "HSE06": 5.2, "DD-PBE0": 5.2, "HISS": 2.4, "HSE06, relaxed": 5.3}, "range_in_decades": 3.1}, "250 °C": {"prefactor_THz": 710.0, "log10_of_the_rate_per_second": {"r²SCAN": 7.6, "HSE06": 7.8, "DD-PBE0": 7.8, "HISS": 5.9, "HSE06, relaxed": 7.9}, "range_in_decades": 2.0}, "400 °C": {"prefactor_THz": 630.0, "log10_of_the_rate_per_second": {"r²SCAN": 8.8, "HSE06": 9.2, "DD-PBE0": 9.2, "HISS": 7.8, "HSE06, relaxed": 9.3}, "range_in_decades": 1.4}}, "notes": ["Its rates count the other saddle given too, while the barrier and the prefactor beside them are those of r²SCAN's highest alone. A height over it is from single points at both saddles, as the search left them, with spin tested only at a narrow gap. Relaxed HSE06 takes HSE06's.", "Much of the cell rearranges on the way, so its barrier and prefactor may depend strongly on the cell's size."]}, {"hop": "the spare oxide ion moves on", "the_spare's_place_moves,_whichever_O_takes_it,_by_Å": 5.99, "saddles_on_the_way": 2, "film's_change": {"furthest_move": "O by 1.94 Å", "move_over_0.5_Å": "8 O, 1 In and 3 Zn", "bonds_broken": "8 In–O and 3 Zn–O", "bonds_made": "4 In–O and 6 Zn–O"}, "saddle": {"its_unstable_mode_moves_most": "O", "moving_O's_metals": "In at 1.98 Å (5 O), Zn at 2.04 Å (5 O), In at 2.13 Å (6 O)", "imaginary_wavenumber_cm⁻¹": 32}, "end": {"it_is": "an oxide ion", "its_anions": [{"atom": "O", "its_metals_(and_how_many_O_each_has)": "Zn at 1.96 Å (4 O), Zn at 2.15 Å (6 O), In at 2.15 Å (6 O), In at 2.28 Å (5 O)", "Bader_charge_e": -1.27}]}, "end_over_the_start_eV": {"r²SCAN": 0.19, "HSE06": 0.22, "DD-PBE0": 0.22, "HISS": 0.41, "HSE06, relaxed": 0.21}, "barrier_eV": {"r²SCAN": 0.82, "HSE06": 0.68, "DD-PBE0": 0.69, "HISS": 0.65}, "barrier's_range_across_methods": {"eV": 0.17, "percent_of_their_mean": 24}, "zero-point_change_eV": 0.01, "rates": {"100 °C": {"prefactor_THz": 0.73, "log10_of_the_rate_per_second": {"HSE06": 2.7, "DD-PBE0": 2.5, "HISS": 3.1}, "range_in_decades": 0.6}, "250 °C": {"prefactor_THz": 0.78, "log10_of_the_rate_per_second": {"HSE06": 5.3, "DD-PBE0": 5.2, "HISS": 5.7}, "range_in_decades": 0.4}, "400 °C": {"prefactor_THz": 0.8, "log10_of_the_rate_per_second": {"HSE06": 6.8, "DD-PBE0": 6.7, "HISS": 7.1}, "range_in_decades": 0.3}}, "notes": ["At the saddle, in r²SCAN, the highest filled level lies over the conduction edge or within 0.3 eV of it, so in a larger cell the band may take its electrons.", "At the saddle, relaxing in HSE06 led to another structure, with a move of 0.6 Å, so that has no value."]}], "barriers_of_the_other_hops_that_were_found,_in_r²SCAN_at_the_lower_cutoff_eV": [1.43, 1.56], "notes": ["In r²SCAN, another charge's lowest form lies under the top of every hop that was found, so it may sooner change its charge. Doing so in place may take more."]}, {"charge": "0", "start": {"it_is": "a peroxide ion", "bonds": ["O–O at 1.547 Å"], "its_anions": [{"atom": "O", "its_metals_(and_how_many_O_each_has)": "In at 2.21 Å (5 O), In at 2.22 Å (7 O), In at 2.26 Å (6 O)", "Bader_charge_e": -0.76}, {"atom": "O", "its_metals_(and_how_many_O_each_has)": "In at 2.20 Å (6 O), In at 2.37 Å (6 O), In at 2.47 Å (7 O)", "Bader_charge_e": -0.73}]}, "other_charges'_lowest_forms,_with_electrons_at_the_conduction_edge": {"−1": {"away_Å": 1.2}, "−2": {"away_Å": 3.6}}, "search": "36 relaxations at neighbouring places, 23 NEBs and 28 saddles, some of which may be the same", "hops": [{"hop": "the O–O bond passes to another pair of O", "saddles_on_the_way": 1, "film's_change": {"furthest_move": "O by 0.99 Å", "move_over_0.5_Å": "4 O and 1 In", "bonds_broken": "3 In–O", "bonds_made": "2 In–O"}, "saddle": {"its_unstable_mode_moves_most": "O", "bonds": ["O–O at 1.919 Å"], "its_anions": [{"atom": "O", "its_metals_(and_how_many_O_each_has)": "In at 2.15 Å (6 O), In at 2.16 Å (6 O), In at 2.32 Å (6 O)", "Bader_charge_e": -0.99}, {"atom": "O", "its_metals_(and_how_many_O_each_has)": "In at 2.10 Å (6 O), In at 2.39 Å (6 O), In at 2.50 Å (6 O)"}], "moving_O's_metals": "In at 2.10 Å (6 O), In at 2.39 Å (6 O), In at 2.50 Å (6 O)", "imaginary_wavenumber_cm⁻¹": 286}, "end": {"it_is": "a peroxide ion", "bonds": ["O–O at 1.519 Å"], "its_anions": [{"atom": "O", "its_metals_(and_how_many_O_each_has)": "Zn at 1.93 Å (4 O), Zn at 2.16 Å (4 O), In at 2.24 Å (6 O)", "Bader_charge_e": -0.74}, {"atom": "O", "its_metals_(and_how_many_O_each_has)": "In at 2.13 Å (6 O), In at 2.23 Å (6 O)", "Bader_charge_e": -0.73}]}, "end_over_the_start_eV": {"r²SCAN": -0.3, "HSE06": -0.3, "DD-PBE0": -0.31, "HISS": -0.31, "HSE06, relaxed": -0.3}, "barrier_eV": {"r²SCAN": 0.78, "HSE06": 1.16, "DD-PBE0": 1.16, "HISS": 1.48, "HSE06, relaxed": 1.15}, "barrier's_range_across_methods": {"eV": 0.7, "percent_of_their_mean": 61}, "zero-point_change_eV": -0.04, "rates": {"100 °C": {"prefactor_THz": 11.0, "log10_of_the_rate_per_second": {"r²SCAN": 2.5, "HSE06": -2.6, "DD-PBE0": -2.7, "HISS": -6.9, "HSE06, relaxed": -2.5}, "range_in_decades": 9.4}, "250 °C": {"prefactor_THz": 9.7, "log10_of_the_rate_per_second": {"r²SCAN": 5.5, "HSE06": 1.9, "DD-PBE0": 1.8, "HISS": -1.2, "HSE06, relaxed": 1.9}, "range_in_decades": 6.7}, "400 °C": {"prefactor_THz": 9.1, "log10_of_the_rate_per_second": {"r²SCAN": 7.1, "HSE06": 4.3, "DD-PBE0": 4.3, "HISS": 1.9, "HSE06, relaxed": 4.3}, "range_in_decades": 5.2}}}], "barriers_of_the_other_hops_that_were_found,_in_r²SCAN_at_the_lower_cutoff_eV": [1.43], "notes": ["r²SCAN's search also met a minimum 0.63 eV under the start, with the defect 3.7 Å away and 7 of the atoms moved by over 0.5 Å.", "In r²SCAN, HSE06, DD-PBE0, HISS and relaxed HSE06, another charge's lowest form lies under the top of every hop that was found, so it may sooner change its charge in a film that has free electrons. Doing so in place may take more."]}], "note_on_the_runs": "A run of rough relaxations has up to four, with the time of all and the steps of the longest.", "run_times": ["rough r²SCAN relaxations of a search, in our DFT code, 50 runs (169 atoms): 323 to 2,530 s each on 4 vCPUs (AMD EPYC, Intel Xeon).", "rough r²SCAN bands, with their saddles and descents, in our DFT code, 116 runs (169 atoms): 202 to 6,301 s each on 4 vCPUs (AMD EPYC, AMD EPYC 9755, Intel Xeon).", "r²SCAN saddle search and single point, in our DFT code, 3 runs (169 atoms): 341 to 995 s each on 8 vCPUs (AMD EPYC 9755, Intel Xeon).", "single points in HSE06, DD-PBE0, HISS, with the search for lower states, in our DFT code, 6 runs (169 atoms): 38 to 76 s each on one H100.", "HSE06 saddle search and single point, in our DFT code, 3 runs (169 atoms): 30 to 65 s each on one H100.", "r²SCAN relaxation and single point, in our DFT code, 3 runs (169 atoms): 245 to 325 s each on 8 vCPUs (AMD EPYC, AMD EPYC 9755).", "HSE06 relaxation and single point, in our DFT code, 3 runs (169 atoms): 22 to 23 s each on one H100.", "the whole cell's rough r²SCAN force constants, by finite differences, in our DFT code, 6 runs (169 atoms): 189 to 256 s each on one H100.", "single points in r²SCAN, HSE06, DD-PBE0, HISS, with the search for lower states, in our DFT code, 2 runs (169 atoms): 39 to 48 s each on one H100."]}